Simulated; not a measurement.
{"material": "P2₁/m TaSe₃(001) on R3m MoS₂(0001)", "family": "metals on semiconductors and insulators", "design": {"substrate": "MoS2 R3m", "film": "TaSe3", "fit": 1}, "method": "One abrupt interface between two stoichiometric slabs in vacuum, at 0 K, with the film strained to the substrate. Indices are on the axes of each space group's standard setting. Each crystal was relaxed beforehand in r²SCAN+rVV10 in VASP. The learned potential PET-MAD ranked its faces and endings, and with D3 chose the arrangement, and but for magnetic metals and some other magnets set the film's thinning and inner displacements and each slab's far face, which DFT holds as they are. r²SCAN+rVV10 in our DFT code (PAW, 480 eV, dipole correction) relaxed up to 6 Å on each side of the interface, and the same atoms of each slab alone, for up to three pairs of endings. The values are those of the pair with the highest work of separation less the cost of its two cuts, which is the potential's less what the bare slabs gain in DFT. Band edges are those of the unstrained bulk crystals in HSE06, plus any spin–orbit shift from r²SCAN in VASP, lined up by the atoms' potentials in each slab's middle, and followed to the interface along any field there.", "check_against_measurements": {"summary": "The barriers were compared with published measurements on 249 pairs, whatever face was measured and with a pair's two barriers related by its measured gap, and were 0.45 eV off for electrons and 0.53 for holes (root mean square), with the largest misses on wide gaps. Their differences between two substrates under one metal beat predicting none, though for electrons only narrowly without the gaps of over 5 eV, but those between two metals on one substrate didn't: they were 0.44 eV off against 0.38, though 70% of those measured at 0.2 eV or more had the right sign. The works were compared with those of 62 pairs, mostly from liquid drops on ceramics or glass and then raised by 28% (the median by which the solid metals' calculated surface energies exceed their liquids' measured surface tensions), and were 0.76 J/m² too high on average, most of all on nitrides, SiC and diamond, and their differences were worse than predicting none (1.04 against 0.54 J/m²). The dipole is unchecked. Where two metals' barriers were calculated to differ by 0.65 eV or more, the measured difference was typically a third of that, so a ranking of metals is the calculation's, and may not hold in real contacts. The 25 electron barriers that were calculated at 0.6 eV or less, with 1.5 eV or more for holes, were 0.5 eV too low on average. About a fifth of the library was added after this comparison: most of its magnets, ordered alloys and semimetals, every crystal of over 24 atoms, and those with Pr, Nd or a noble gas. Eleven electron barriers with those metals, seven of them Cr's, were then 0.77 eV off, or 0.43 without Cr on BN, which was 2.2 eV too low. Three more were stopped unfinished.", "properties": {"electron barrier": {"bar": "missed, with an error in a change of substrate of 0.63 eV, against a bar of 0.40 and 1.31 for predicting no change", "least_change_taken_as_resolved": "0.65 eV"}, "hole barrier": {"bar": "missed, with an error in a change of substrate of 0.80 eV, against a bar of 0.40 and 1.71 for predicting no change", "least_change_taken_as_resolved": "0.8 eV"}}, "failed": {"a barrier's change between two metals on one substrate": "an error of 0.44 eV, against a bar of 0.40 and 0.38 for predicting no change", "work of separation": "an error in a change of 1.04 J/m², against a bar of 0.45 and 0.54 for predicting no change"}}, "known_limit": "Against measurements of liquid metals on crystals with a gap, this method's works of separation did worse than predicting no change. They are those of ideal, clean faces, and can be many times the measured ones, above all on diamond, SiC and nitrides. Our DFT code often warns that a k-mesh, which is shifted off Γ, lacks the crystal's symmetry. For 107 bulk crystals with that warning, the HSE06 gaps were within 0.1 eV of VASP's. Its effect on the slabs is untested.", "warnings": ["Nothing tests how far the two crystals would react in time, or whether this interface could be grown. Other faces, endings or oxygen contents can give very different values."], "caution": "Some of these results are doubtful; see the notes after them.", "substrate": {"formula": "MoS2", "space_group": "R3m", "lattice_lengths_A": [3.178, 3.178, 18.608], "face": "(0001)", "cells_in_the_ending": 1, "outer_planes_before_relaxing": "S, Mo at 1.6 Å", "on_the_relaxed_bare_face": "each element's outermost atom lies at a depth of 0.0 Å for S and 1.6 Å for Mo", "hse06_gap_eV": 1.41, "r2scan_rvv10_gap_without_spin_orbit_coupling_eV": 1.02, "spin_orbit_coupling_included": true, "bare_ionisation_energy_eV": 5.74, "bare_electron_affinity_eV": 4.33}, "film": {"formula": "TaSe3", "space_group": "P2_1/m", "lattice_lengths_A": [9.876, 3.516, 10.539], "face": "(001)", "cells_in_the_ending": 1, "outer_planes_before_relaxing": "Se, Se₂ at 0.6 Å, Ta at 1.1 Å, Ta at 2.5 Å", "on_the_relaxed_bare_face": "each element's outermost atom lies at a depth of 0.0 Å for Se and 1.4 Å for Ta", "note": "The lattice lengths are the unstrained crystal's, and the bare levels the strained film's.", "bare_work_function_eV": 5.68}, "fit": "3 cells of TaSe₃(001) on 12 of MoS₂(0001), with [100] along [2-1-10], in 104.9 Å² and 240 atoms; the film is strained by +4.4% and −3.5% in the plane and +0.7% along its normal", "values": {"electron_barrier_eV": 1.16, "hole_barrier_eV": 0.25, "work_of_separation_J_per_m2": 0.27, "shortest_distance_across_A": 3.13, "interface_dipole_eV": 0.19}, "standard_errors": {"electron_barrier_eV": 0.2, "hole_barrier_eV": 0.2, "interface_dipole_eV": 0.2}, "definitions": {"electron_barrier_eV": "The substrate's conduction edge less the Fermi level.", "hole_barrier_eV": "The Fermi level less the substrate's valence edge.", "work_of_separation_J_per_m2": "The energy to part the interface into two relaxed slabs, with the film still strained.", "shortest_distance_across_A": "The shortest distance between an atom of the substrate and one of the film.", "interface_dipole_eV": "How far joining raises the film's levels against the substrate's, from where a common vacuum level puts them.", "standard_errors": "Rough allowances for tied endings, a field in a slab, charge in r²SCAN's bands or a semimetal's gap on the k-mesh. They aren't statistical, and leave out the method's own error."}, "search": ["the learned potential PET-MAD, with D3's dispersion, relaxed 32 placings, and has a work of separation of 0.30 J/m² for this one", "MoS₂ ends, before relaxing and in one cell of its face, in S, Mo at 1.6 Å", "TaSe₃ ends, before relaxing and in one cell of its face, in Se, Se₂ at 0.6 Å, Ta at 1.1 Å, Ta at 2.5 Å"], "other_endings": [], "bonding": "shortest distance across 3.13 Å (Se–S, the film's atom first); contacts within 1.17 times their covalent radii and 0.7 Å of both atoms' shortest: none", "structure": {"cell_A": [[-4.766, -8.256, 0.0], [9.533, -5.504, 0.0], [0.0, 0.0, 57.6]], "symbols": "S Mo S S Mo S S Mo S S Mo S S Mo S S Mo S S Mo S S Mo S S Mo S S Mo S S Mo S S Mo S S Mo S S Mo S S Mo S S Mo S S Mo S S Mo S S Mo S S Mo S S Mo S S Mo S S Mo S S Mo S S Mo S S Mo S S Mo S S Mo S S Mo S S Mo S S Mo S S Mo S S Mo S S Mo S S Mo S S Mo S S Mo S S Mo S S Mo S S Mo S S Mo S S Mo S S Mo S S Mo S S Mo S S Mo S S Mo S S Mo S Se Se Se Ta Ta Se Se Se Se Se Se Ta Ta Se Se Se Se Se Se Ta Ta Se Se Se Se Se Se Ta Ta Se Se Se Se Se Se Ta Ta Se Se Se Se Se Se Ta Ta Se Se Se Se Se Se Ta Ta Se Se Se Se Se Se Ta Ta Se Se Se Se Se Se Ta Ta Se Se Se Se Se Se Ta Ta Se Se Se Se Se Se Ta Ta Se Se Se Se Se Se Ta Ta Se Se Se", "substrate_atoms": 144, "positions_from_the_learned_potential_A": [[-0.0, -7.33, 7.03], [-0.0, -5.5, 8.59], [-0.0, -7.33, 10.14], [-1.59, -8.26, 13.18], [-1.59, -6.42, 14.73], [-1.59, -8.26, 16.29], [-1.59, -6.42, 19.38], [-0.0, -7.34, 20.93], [-1.59, -6.42, 22.49], [0.01, -7.35, 25.52], [0.0, -5.52, 27.07], [-0.0, -7.35, 28.64], [-1.59, -4.58, 7.03], [7.94, -8.25, 8.59], [-1.59, -4.58, 10.14], [6.36, -11.01, 13.18], [6.36, -9.17, 14.73], [-3.18, -5.5, 16.29], [6.36, -9.17, 19.38], [-1.59, -4.59, 20.93], [6.36, -9.17, 22.49], [-1.59, -4.61, 25.51], [7.93, -8.27, 27.05], [-1.59, -4.6, 28.62], [4.76, -10.08, 7.03], [4.76, -8.25, 8.59], [4.76, -10.08, 10.14], [3.18, -11.01, 13.18], [3.18, -9.17, 14.73], [3.18, -11.01, 16.29], [3.18, -9.17, 19.38], [4.77, -10.09, 20.93], [3.18, -9.17, 22.49], [4.76, -10.1, 25.52], [4.77, -8.27, 27.08], [4.77, -10.1, 28.64], [3.18, -7.33, 7.03], [3.18, -5.5, 8.59], [3.18, -7.33, 10.14], [1.59, -8.26, 13.18], [1.59, -6.42, 14.73], [1.59, -8.26, 16.29], [1.59, -6.42, 19.38], [3.18, -7.34, 20.93], [1.59, -6.42, 22.49], [3.18, -7.35, 25.53], [3.17, -5.52, 27.08], [3.18, -7.35, 28.64], [1.59, -4.58, 7.03], [1.59, -2.74, 8.59], [1.59, -4.58, 10.14], [0.0, -5.5, 13.18], [-0.0, -3.67, 14.73], [0.0, -5.5, 16.29], [0.0, -3.67, 19.38], [1.59, -4.59, 20.93], [0.0, -3.67, 22.49], [1.59, -4.61, 25.51], [1.59, -2.77, 27.06], [1.58, -4.59, 28.63], [-0.0, -1.83, 7.03], [4.76, -13.75, 8.59], [-0.0, -1.82, 10.14], [7.94, -8.26, 13.18], [7.94, -6.42, 14.73], [-1.59, -2.75, 16.29], [7.94, -6.42, 19.38], [-0.0, -1.83, 20.93], [7.94, -6.42, 22.49], [-0.01, -1.85, 25.5], [0.0, -0.01, 27.06], [-0.01, -1.86, 28.58], [6.35, -7.33, 7.03], [6.35, -5.5, 8.59], [6.35, -7.33, 10.14], [4.77, -8.26, 13.18], [4.77, -6.42, 14.73], [4.77, -8.26, 16.29], [4.77, -6.42, 19.38], [6.36, -7.34, 20.93], [4.77, -6.42, 22.49], [6.34, -7.35, 25.51], [6.36, -5.52, 27.07], [6.36, -7.35, 28.63], [4.76, -4.58, 7.03], [-0.0, -11.0, 8.59], [4.76, -4.58, 10.14], [3.18, -5.5, 13.18], [3.18, -3.67, 14.73], [3.18, -5.5, 16.29], [3.18, -3.67, 19.38], [4.77, -4.59, 20.93], [3.18, -3.67, 22.49], [4.76, -4.6, 25.52], [4.76, -2.76, 27.07], [4.77, -4.6, 28.62], [-1.59, -10.08, 7.03], [-1.59, -8.25, 8.59], [-1.59, -10.08, 10.14], [1.59, -2.75, 13.18], [1.59, -0.92, 14.73], [1.59, -2.75, 16.29], [1.59, -0.92, 19.38], [3.18, -1.83, 20.93], [-3.18, -9.17, 22.49], [3.18, -1.84, 25.51], [-1.59, -8.26, 27.06], [3.17, -1.83, 28.61], [-3.18, -7.33, 7.03], [6.35, -11.0, 8.59], [-3.18, -7.33, 10.14], [9.53, -5.5, 13.18], [4.77, -11.92, 14.73], [-4.77, -8.26, 16.29], [4.77, -11.92, 19.38], [-3.18, -7.34, 20.93], [4.77, -11.92, 22.49], [-3.17, -7.34, 25.51], [-3.18, -5.52, 27.07], [-3.18, -7.35, 28.63], [3.18, -12.83, 7.03], [3.18, -11.0, 8.59], [3.18, -12.83, 10.14], [6.36, -5.5, 13.18], [6.36, -3.67, 14.73], [6.36, -5.5, 16.29], [6.36, -3.67, 19.38], [7.94, -4.59, 20.93], [1.59, -11.92, 22.49], [7.94, -4.59, 25.51], [3.18, -11.02, 27.08], [7.96, -4.6, 28.62], [1.59, -10.08, 7.03], [1.59, -8.25, 8.59], [1.59, -10.08, 10.14], [4.77, -2.75, 13.18], [-0.0, -9.17, 14.73], [0.0, -11.01, 16.29], [0.0, -9.17, 19.38], [1.59, -10.09, 20.93], [0.0, -9.17, 22.49], [1.59, -10.1, 25.53], [1.59, -8.27, 27.09], [1.58, -10.11, 28.64], [5.68, -10.24, 50.57], [7.18, -7.62, 49.8], [6.96, -4.35, 49.5], [4.67, -8.31, 49.14], [8.11, -6.03, 47.8], [5.78, -10.06, 47.5], [2.68, -11.77, 47.22], [5.61, -6.69, 47.12], [8.05, -6.14, 45.06], [6.22, -9.3, 44.99], [3.09, -11.07, 44.63], [5.55, -6.8, 44.37], [4.21, -12.79, 42.96], [6.7, -8.53, 42.68], [6.46, -5.23, 42.38], [3.41, -10.49, 41.84], [4.02, -13.12, 40.18], [5.74, -10.13, 39.64], [5.51, -6.83, 39.34], [3.22, -10.83, 39.06], [6.65, -8.56, 37.64], [4.34, -12.55, 37.4], [5.98, -6.05, 37.03], [4.15, -9.23, 36.96], [6.59, -8.66, 34.9], [4.77, -11.83, 34.77], [6.42, -5.29, 34.56], [4.1, -9.32, 34.19], [7.53, -7.02, 32.93], [5.25, -11.01, 32.48], [5.03, -7.71, 32.21], [6.56, -5.04, 31.56], [-0.68, -6.57, 50.57], [0.83, -3.95, 49.8], [0.61, -0.68, 49.5], [-1.69, -4.64, 49.14], [1.75, -2.36, 47.8], [-0.58, -6.39, 47.5], [-3.68, -8.11, 47.22], [-0.75, -3.02, 47.12], [1.69, -2.47, 45.06], [-0.14, -5.63, 44.99], [-3.27, -7.4, 44.63], [-0.81, -3.13, 44.37], [-2.15, -9.12, 42.96], [0.34, -4.86, 42.68], [0.1, -1.56, 42.38], [-2.94, -6.82, 41.84], [-2.34, -9.46, 40.18], [-0.61, -6.46, 39.64], [-0.85, -3.16, 39.34], [-3.13, -7.16, 39.06], [0.29, -4.89, 37.64], [-2.02, -8.89, 37.4], [-0.38, -2.39, 37.03], [-2.2, -5.56, 36.96], [0.24, -5.0, 34.9], [-1.59, -8.15, 34.77], [0.08, -1.62, 34.57], [-2.25, -5.64, 34.19], [1.2, -3.37, 32.92], [-1.11, -7.34, 32.49], [-1.31, -4.01, 32.22], [0.26, -1.29, 31.65], [2.5, -8.41, 50.57], [4.01, -5.78, 49.8], [3.79, -2.51, 49.5], [1.49, -6.48, 49.14], [4.93, -4.19, 47.8], [2.6, -8.22, 47.5], [-0.5, -9.94, 47.22], [2.43, -4.85, 47.12], [4.87, -4.3, 45.06], [3.04, -7.47, 44.99], [-0.09, -9.23, 44.63], [2.37, -4.96, 44.37], [1.03, -10.95, 42.96], [3.52, -6.7, 42.68], [3.28, -3.4, 42.38], [0.24, -8.66, 41.84], [0.84, -11.29, 40.18], [2.57, -8.29, 39.64], [2.33, -4.99, 39.34], [0.04, -8.99, 39.06], [3.47, -6.73, 37.64], [1.16, -10.72, 37.4], [2.8, -4.22, 37.03], [0.97, -7.39, 36.96], [3.41, -6.84, 34.9], [1.59, -9.99, 34.78], [3.25, -3.46, 34.56], [0.92, -7.49, 34.19], [4.35, -5.21, 32.92], [2.07, -9.18, 32.49], [1.85, -5.88, 32.2], [3.4, -3.23, 31.54]], "relaxed_positions_A": [[-0.0, -7.33, 7.03], [-0.0, -5.5, 8.59], [-0.0, -7.33, 10.14], [-1.59, -8.26, 13.18], [-1.59, -6.42, 14.73], [-1.59, -8.26, 16.29], [-1.59, -6.42, 19.38], [0.0, -7.34, 20.93], [-1.59, -6.42, 22.49], [0.01, -7.34, 25.55], [-0.0, -5.51, 27.09], [-0.01, -7.34, 28.66], [-1.59, -4.58, 7.03], [7.94, -8.25, 8.59], [-1.59, -4.58, 10.14], [6.36, -11.01, 13.18], [6.36, -9.17, 14.73], [-3.18, -5.5, 16.29], [6.36, -9.17, 19.38], [-1.59, -4.59, 20.93], [6.36, -9.17, 22.49], [-1.59, -4.6, 25.53], [7.94, -8.26, 27.07], [-1.59, -4.59, 28.64], [4.76, -10.08, 7.03], [4.76, -8.25, 8.59], [4.76, -10.08, 10.14], [3.18, -11.01, 13.18], [3.18, -9.17, 14.73], [3.18, -11.01, 16.29], [3.18, -9.17, 19.38], [4.77, -10.09, 20.93], [3.18, -9.17, 22.49], [4.76, -10.09, 25.55], [4.76, -8.26, 27.11], [4.77, -10.09, 28.66], [3.18, -7.33, 7.03], [3.18, -5.5, 8.59], [3.18, -7.33, 10.14], [1.59, -8.26, 13.18], [1.59, -6.42, 14.73], [1.59, -8.26, 16.29], [1.59, -6.42, 19.38], [3.18, -7.34, 20.93], [1.59, -6.42, 22.49], [3.17, -7.34, 25.56], [3.18, -5.51, 27.11], [3.18, -7.34, 28.67], [1.59, -4.58, 7.03], [1.59, -2.74, 8.59], [1.59, -4.58, 10.14], [0.0, -5.5, 13.18], [0.0, -3.67, 14.73], [0.0, -5.5, 16.29], [0.0, -3.67, 19.38], [1.59, -4.59, 20.93], [0.0, -3.67, 22.49], [1.59, -4.6, 25.54], [1.59, -2.76, 27.07], [1.58, -4.58, 28.65], [-0.0, -1.83, 7.03], [4.76, -13.75, 8.59], [-0.0, -1.82, 10.14], [7.94, -8.26, 13.18], [7.94, -6.42, 14.73], [-1.59, -2.75, 16.29], [7.94, -6.42, 19.38], [0.0, -1.83, 20.93], [7.94, -6.42, 22.49], [-0.0, -1.84, 25.51], [0.0, -0.01, 27.07], [-0.01, -1.85, 28.6], [6.35, -7.33, 7.03], [6.35, -5.5, 8.59], [6.35, -7.33, 10.14], [4.77, -8.26, 13.18], [4.77, -6.42, 14.73], [4.77, -8.26, 16.29], [4.77, -6.42, 19.38], [6.36, -7.34, 20.93], [4.77, -6.42, 22.49], [6.34, -7.34, 25.54], [6.36, -5.51, 27.09], [6.37, -7.34, 28.65], [4.76, -4.58, 7.03], [-0.0, -11.0, 8.59], [4.76, -4.58, 10.14], [3.18, -5.5, 13.18], [3.18, -3.67, 14.73], [3.18, -5.5, 16.29], [3.18, -3.67, 19.38], [4.77, -4.59, 20.93], [3.18, -3.67, 22.49], [4.76, -4.59, 25.55], [4.76, -2.75, 27.1], [4.77, -4.59, 28.65], [-1.59, -10.08, 7.03], [-1.59, -8.25, 8.59], [-1.59, -10.08, 10.14], [1.59, -2.75, 13.18], [1.59, -0.92, 14.73], [1.59, -2.75, 16.29], [1.59, -0.92, 19.38], [3.18, -1.83, 20.93], [-3.18, -9.17, 22.49], [3.19, -1.83, 25.53], [-1.59, -8.25, 27.09], [3.16, -1.82, 28.63], [-3.18, -7.33, 7.03], [6.35, -11.0, 8.59], [-3.18, -7.33, 10.14], [9.53, -5.5, 13.18], [4.77, -11.92, 14.73], [-4.77, -8.26, 16.29], [4.77, -11.92, 19.38], [-3.18, -7.34, 20.93], [4.77, -11.92, 22.49], [-3.17, -7.33, 25.53], [-3.18, -5.51, 27.09], [-3.18, -7.35, 28.65], [3.18, -12.83, 7.03], [3.18, -11.0, 8.59], [3.18, -12.83, 10.14], [6.36, -5.5, 13.18], [6.36, -3.67, 14.73], [6.36, -5.5, 16.29], [6.36, -3.67, 19.38], [7.94, -4.59, 20.93], [1.59, -11.92, 22.49], [7.94, -4.58, 25.54], [3.18, -11.01, 27.1], [7.96, -4.6, 28.64], [1.59, -10.08, 7.03], [1.59, -8.25, 8.59], [1.59, -10.08, 10.14], [4.77, -2.75, 13.18], [0.0, -9.17, 14.73], [0.0, -11.01, 16.29], [0.0, -9.17, 19.38], [1.59, -10.09, 20.93], [0.0, -9.17, 22.49], [1.59, -10.09, 25.56], [1.59, -8.26, 27.11], [1.58, -10.1, 28.67], [5.69, -10.22, 50.62], [7.2, -7.6, 49.85], [6.98, -4.33, 49.56], [4.68, -8.29, 49.2], [8.12, -6.0, 47.86], [5.79, -10.04, 47.56], [2.69, -11.75, 47.28], [5.62, -6.66, 47.17], [8.06, -6.12, 45.12], [6.23, -9.28, 45.04], [3.1, -11.05, 44.69], [5.56, -6.77, 44.43], [4.22, -12.76, 43.01], [6.71, -8.51, 42.73], [6.47, -5.21, 42.44], [3.43, -10.47, 41.89], [4.03, -13.1, 40.24], [5.76, -10.11, 39.69], [5.52, -6.81, 39.4], [3.24, -10.81, 39.12], [6.66, -8.54, 37.7], [4.35, -12.53, 37.45], [5.99, -6.03, 37.08], [4.17, -9.2, 37.01], [6.59, -8.68, 34.96], [4.76, -11.84, 34.88], [6.41, -5.31, 34.61], [4.08, -9.35, 34.24], [7.54, -7.02, 32.97], [5.28, -10.96, 32.52], [5.03, -7.71, 32.26], [6.56, -5.05, 31.59], [-0.67, -6.55, 50.62], [0.84, -3.93, 49.85], [0.62, -0.66, 49.56], [-1.67, -4.62, 49.2], [1.77, -2.33, 47.86], [-0.57, -6.37, 47.56], [-3.67, -8.08, 47.28], [-0.73, -3.0, 47.17], [1.71, -2.45, 45.12], [-0.13, -5.61, 45.04], [-3.25, -7.38, 44.69], [-0.79, -3.1, 44.43], [-2.13, -9.1, 43.01], [0.35, -4.84, 42.73], [0.11, -1.54, 42.44], [-2.93, -6.8, 41.89], [-2.32, -9.43, 40.24], [-0.6, -6.44, 39.69], [-0.84, -3.14, 39.4], [-3.12, -7.14, 39.12], [0.31, -4.87, 37.7], [-2.0, -8.86, 37.45], [-0.36, -2.36, 37.08], [-2.19, -5.53, 37.01], [0.24, -5.01, 34.96], [-1.6, -8.17, 34.88], [0.06, -1.64, 34.63], [-2.27, -5.67, 34.24], [1.2, -3.35, 32.96], [-1.08, -7.28, 32.52], [-1.31, -4.02, 32.27], [0.26, -1.3, 31.67], [2.51, -8.38, 50.62], [4.02, -5.76, 49.85], [3.8, -2.49, 49.56], [1.5, -6.45, 49.2], [4.95, -4.17, 47.86], [2.61, -8.2, 47.56], [-0.49, -9.92, 47.28], [2.45, -4.83, 47.17], [4.88, -4.28, 45.12], [3.05, -7.44, 45.04], [-0.07, -9.21, 44.69], [2.38, -4.94, 44.43], [1.04, -10.93, 43.01], [3.53, -6.68, 42.73], [3.29, -3.38, 42.44], [0.25, -8.64, 41.89], [0.85, -11.27, 40.24], [2.58, -8.27, 39.69], [2.34, -4.97, 39.4], [0.06, -8.97, 39.12], [3.48, -6.71, 37.7], [1.17, -10.7, 37.45], [2.82, -4.2, 37.08], [0.99, -7.37, 37.01], [3.41, -6.85, 34.96], [1.58, -10.01, 34.89], [3.25, -3.48, 34.6], [0.9, -7.51, 34.24], [4.36, -5.21, 32.95], [2.1, -9.12, 32.52], [1.85, -5.88, 32.27], [3.4, -3.23, 31.58]], "largest_force_eV_per_A": 0.051}, "notes_on_the_results": {"warnings": ["The Fermi level has reached r²SCAN's own valence band, whose carriers hold it back, so the barriers are less sure. The edges are read just behind the relaxed atoms."]}, "run_times": ["structure search with the learned potential PET-MAD and D3 (240 atoms): 295 s on 16 vCPUs (AMD EPYC).", "r²SCAN+rVV10 potentials and edges of a bulk crystal in our DFT code (3 atoms): 9 s on 16 vCPUs (AMD EPYC).", "HSE06 band edges of a bulk crystal in our DFT code (3 atoms): 17 s on 16 vCPUs (AMD EPYC).", "r²SCAN+rVV10 relaxation of a slab in our DFT code, 3 runs (96 to 240 atoms): 57 to 935 s each on 16 vCPUs (AMD EPYC, Intel Xeon).", "r²SCAN+rVV10 single point of a slab in our DFT code (240 atoms): 804 s on 60 vCPUs (Intel Xeon).", "r²SCAN+rVV10 single point of a slab in our DFT code, 2 runs (96 to 144 atoms): 247 to 363 s each on 16 vCPUs (AMD EPYC)."]}